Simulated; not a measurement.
{"formula": "Ba3As4O", "space_group": "P2_1/c", "property": "orbital make-up of the electronic states", "method": {"name": "r²SCAN+rVV10, with Löwdin's projections of the states", "program": "our DFT code", "known_error": "In our tests on 61 crystals, our DFT code and VASP agreed within 0.05 eV on a centre and 1 point on a share nine times in ten, but another choice of orbitals often changes a share by 10 to 60% of itself, and typically moves a centre by 0.1 eV, or by 0.3 for an early metal's d and 0.7 for a metal's p."}, "notes": ["Our DFT code projects the states on free atoms' orbitals, made orthogonal by Löwdin's method, and our own script averages over energy, so counts and shares are approximate.", "A shell's centre is the mean energy of the middle 80% of its filled states, over all its element's atoms, and its marks are the means around their 10% and 90% points. Its count includes its share of the bonds, so a formally empty shell has one too.", "What a shell has below the lowest energy that is counted, as in the 2s bands of N, O and F, is left out, so its count can be short.", "Energies are from the valence-band top, and states are counted down to −12 eV, or −17 for Ba 5p and As 4s. A shell may have gaps between its marks, so its centre is a mean and needn't be a level. Weight in a distant band can pull a mark far out, and the centre too.", "The shares of the highest filled and the lowest empty state are means over any states that are degenerate with them. Those within 0.3 eV can differ, since a flatter band nearby can outweigh that state.", "The rest of the states lies in shells that aren't named, such as most elements' outer s, or in no orbital, as between the atoms. Most metals' empty p shells aren't projected on, so their neighbours' counts and shares take in part of that weight.", "The empty d shell of Ba is projected on for the shares, and not for the counts.", "The d shell of Ba is wide enough to take in part of the neighbours' states, so its weight in the filled states can be too high.", "These states are calculated without spin–orbit coupling, which would split Ba 5p."], "caution": "The crystal's structure or ground state is in some doubt; see the notes after the results.", "values": {"filled_shells": {"Ba 5p": {"electrons_per_atom": 5.9, "centre_eV": -12.88, "lower_mark_eV": -13.5, "upper_mark_eV": -11.8}, "As 4s": {"electrons_per_atom": 1.7, "centre_eV": -10.36, "lower_mark_eV": -13.4, "upper_mark_eV": -6.2}, "As 4p": {"electrons_per_atom": 3.8, "centre_eV": -2.35, "lower_mark_eV": -5.3, "upper_mark_eV": -0.5}, "O 2p": {"electrons_per_atom": 5.2, "centre_eV": -2.6, "lower_mark_eV": -2.9, "upper_mark_eV": -2.3}}, "shares_within_0.3_eV_of_the_valence_band_top_percent": {"As 4p": 77, "Ba 5d": 15, "O 2p": 2, "As 4s": 1, "the rest": 5}, "shares_within_0.3_eV_of_the_conduction_band_bottom_percent": {"As 4p": 49, "Ba 5d": 32, "As 4s": 10, "O 2p": 1, "the rest": 8}, "shares_of_the_highest_filled_state_percent": {"As 4p": 76, "Ba 5d": 13, "O 2p": 4, "As 4s": 2, "the rest": 5}, "shares_of_the_lowest_empty_state_percent": {"As 4p": 46, "Ba 5d": 37, "As 4s": 9, "O 2p": 1, "the rest": 7}}, "structure": {"cell": {"a": 6.5, "b": 12.283, "c": 12.264, "beta": 112.46}, "sites": [["Ba", "4e", 0.0861, 0.061, 0.216], ["Ba", "4e", 0.283, 0.5667, 0.0495], ["Ba", "4e", 0.3273, 0.2214, 0.9972], ["As", "4e", 0.1556, 0.1485, 0.6969], ["As", "4e", 0.1757, 0.7165, 0.7533], ["As", "4e", 0.2287, 0.6482, 0.5797], ["As", "4e", 0.4411, 0.0306, 0.8344], ["O", "4e", 0.3226, 0.0923, 0.4266]], "relaxed_in": "r²SCAN+rVV10", "starting_structure": "a guess, made by putting other elements into another crystal's structure, and relaxing or resizing it with learned potentials"}, "ground_state": {"method": "r²SCAN+rVV10", "program": "our DFT code", "energy_above_hull_meV_per_atom": 4, "magnetic_order": "none"}, "notes_on_the_results": {"notes": ["The highest energy at which Ba 5p holds most of the states is −11.82 eV, and the next band begins 0.05 eV above that.", "The remaining notes are on the crystal's structure and ground state.", "At its size, the gap in r²SCAN+rVV10 is typically 20 to 40% too narrow, by our tests, and can be under half the real one."]}, "run_times": {"this_property": ["Our DFT code, r²SCAN+rVV10 single point with density of states, 2 runs (32 atoms, 45 k-points, 225-point k-mesh for the density of states): 3.2 to 3.3 min each on 16 vCPUs (AMD EPYC).", "Of these, the runs added for the analysis of the shells (methods run: r²SCAN+rVV10) used 53 vCPU-minutes.", "Of these, the runs added for the analysis of the band edges (methods run: r²SCAN+rVV10) used 51 vCPU-minutes.", "A calculation may also rest on runs that weren't added for it."]}}